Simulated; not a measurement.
{"formula": "Y4Pd12Si", "space_group": "Im-3m", "property": "plasma frequency and Fermi velocity", "method": {"name": "r²SCAN", "program": "The DFT code and BoltzTraP2 26.3.1", "known_error": "In our tests on 28 metals, its plasma frequencies missed the measured ones by 13% in the median and were mostly too high, most of all in the magnets Fe and FeSn, at 1.7 and 2.6 times the measured."}, "notes": ["BoltzTraP2 interpolated the bands from 455 irreducible k-points. The sums over the Fermi surface are at 300 K, without spin–orbit coupling. The plasma frequency is Drude's, unscreened. All electrons are taken to have one mean free path λ, which isn't calculated. Correlations that make electrons heavier are left out."], "values": {"plasma_frequency_eV": 2.39, "rms_fermi_velocity_1e5_m_per_s": 4.62, "resistivity_times_mean_free_path_1e-16_ohm_m2": 43.6}, "structure": {"cell": {"a": 8.36}, "sites": [["Y", "8c", 0.25, 0.25, 0.25], ["Pd", "12d", 0.25, 0, 0.5], ["Pd", "12e", 0.2781, 0, 0], ["Si", "2a", 0, 0, 0]], "relaxed_in": "r²SCAN", "starting_structure": "a guess, made by putting other elements into another crystal's structure, and relaxing or resizing it with learned potentials"}, "ground_state": {"method": "r²SCAN", "program": "dft", "energy_above_hull_meV_per_atom": 0, "magnetic_order": "none"}, "notes_on_the_results": {"notes": ["On their own k-mesh, these sums have 0.18 states per eV and atom at the Fermi level."]}, "run_times": {"this_property": ["r²SCAN single point with band energies (17 atoms, 6×6×6 k-mesh, bands at 20 k-points): 22 s on 4 vCPUs (Intel Xeon).", "r²SCAN single point with band energies, 8 runs (17 atoms, 6×6×6 k-mesh): from 6 s (bands at 35 k-points) to 50 s (bands at 320 k-points) on 16 vCPUs, summing to 3.8 min.", "BoltzTraP2, band interpolation and Boltzmann transport, 5 runs (17 atoms): from 3 s (4 bands, 20 irreducible k-points) to 6 s (6 bands, 455 irreducible k-points) on 4 vCPUs (AMD EPYC), summing to 19 s.", "Together these used 63 vCPU-minutes."]}}